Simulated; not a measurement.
{"series": "Pairs of an interstitial H with a defect on a site of O in polar Hf0.5Zr0.5O2 with its cations ordered, at the charge -3", "what_changes": "the partner", "about": "These values are gathered from the members' own records, and the series may have further members that aren't given here. A pair of members is compared in the methods that have both. The methods disagree on it if two put it in opposite orders, each by more than any stated margin, and it's otherwise too close to tell if one is within that margin. Signs are counted likewise. A percentage is null where the mean size is within the margin. Agreement between methods doesn't show that they're right.", "quantities": [{"quantity": "the relaxation volume with the Fermi level tied to the valence band's edge, in Å³", "methods_and_checks": ["Plane-wave PAW DFT, from supercells' stresses, with each method on its own lattice. Against measurements, and as a share of their mean size, HSE06 missed the volumes of 12 dopants in Si, Ge, GaAs and diamond by 20% on average, the pressure shifts of 16 levels in Si, Ge, GaAs and InP by 19%, and the traceless dipoles of 6 defects in Si and diamond by 26%, with every clear sign right. Most of those levels' shifts are largely the band's own. No other host was checked, and so no oxide or nitride."], "members": [{"member": "C on a site of O", "HSE06": 11.5, "DD-r²SCAN": 11.9, "r²SCAN": 11.8}, {"member": "a vacancy of O", "HSE06": 4.0, "DD-r²SCAN": 4.5, "r²SCAN": 4.4}], "agreement": {"margin": 0.7, "all methods": {"on_each_member's_sign": {"agree": 2, "disagree": 0}, "on_each_pair's_order": {"agree": 1, "disagree": 0}}, "DD-r²SCAN against HSE06": {"on_each_member's_sign": {"agree": 2, "disagree": 0}, "on_each_pair's_order": {"agree": 1, "disagree": 0}, "mean_difference": 0.45, "mean_absolute_difference_as_percent_of_the_mean_size": 5.8, "mean_absolute_difference_in_changes_between_members_as_percent_of_their_mean_size": 1.3}, "r²SCAN against HSE06": {"on_each_member's_sign": {"agree": 2, "disagree": 0}, "on_each_pair's_order": {"agree": 1, "disagree": 0}, "mean_difference": 0.35, "mean_absolute_difference_as_percent_of_the_mean_size": 4.5, "mean_absolute_difference_in_changes_between_members_as_percent_of_their_mean_size": 1.3}}}]}